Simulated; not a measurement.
{"formula": "Y2RuRh3Si4", "space_group": "P-4m2", "property": "plasma frequency and Fermi velocity", "method": {"name": "r²SCAN", "program": "The DFT code and BoltzTraP2 26.3.1", "known_error": "In our tests on 28 metals, its plasma frequencies missed the measured ones by 13% in the median and were mostly too high, most of all in the magnets Fe and FeSn, at 1.7 and 2.6 times the measured."}, "notes": ["BoltzTraP2 interpolated the bands from 780 irreducible k-points. The sums over the Fermi surface are at 300 K, without spin–orbit coupling. The plasma frequency is Drude's, unscreened. All electrons are taken to have one mean free path λ, which isn't calculated. Correlations that make electrons heavier are left out."], "values": {"plasma_frequency_eV": 4.07, "rms_fermi_velocity_1e5_m_per_s": 5.48, "resistivity_times_mean_free_path_1e-16_ohm_m2": 17.0, "lowest_plasma_frequency_eV": 3.8, "highest_plasma_frequency_eV": 4.58, "resistivity_times_mean_free_path_along_best_axis_1e-16_ohm_m2": 14.9, "resistivity_times_mean_free_path_along_worst_axis_1e-16_ohm_m2": 18.4}, "structure": {"cell": {"a": 4.074, "c": 9.846}, "sites": [["Y", "2g", 0, 0.5, 0.2462], ["Ru", "1a", 0, 0, 0], ["Rh", "1b", 0.5, 0.5, 0], ["Rh", "1c", 0.5, 0.5, 0.5], ["Rh", "1d", 0, 0, 0.5], ["Si", "2g", 0, 0.5, 0.6268], ["Si", "2g", 0, 0.5, 0.878]], "relaxed_in": "r²SCAN", "starting_structure": "a guess, made by putting other elements into another crystal's structure, and relaxing or resizing it with learned potentials"}, "ground_state": {"method": "r²SCAN", "program": "dft", "energy_above_hull_meV_per_atom": 2, "magnetic_order": "none"}, "notes_on_the_results": {"notes": ["The plasma frequency is 3.80 eV in the ab plane and 4.58 along c, with a root mean square of 4.07. On their own k-mesh, these sums have 0.35 states per eV and atom at the Fermi level.", "The resistivity times λ is 18.4 × 10⁻¹⁶ Ω m² in the ab plane and 14.9 along c, with a harmonic mean of 17.0."]}, "run_times": {"this_property": ["r²SCAN single point with band energies (10 atoms, 256 k-points, bands at 56 k-points): 23 s on 4 vCPUs (AMD EPYC).", "r²SCAN single point with band energies, 6 runs (10 atoms, 256 k-points): from 13 s (bands at 135 k-points) to 56 s (bands at 320 k-points) on 16 vCPUs (AMD EPYC), summing to 2.6 min.", "BoltzTraP2, band interpolation and Boltzmann transport, 4 runs (10 atoms): from 6 s (7 bands, 56 irreducible k-points) to 9 s (6 bands, 780 irreducible k-points) on 4 vCPUs (AMD EPYC), summing to 28 s.", "Together these used 45 vCPU-minutes."]}}